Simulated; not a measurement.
{"formula": "AuCm3O6", "space_group": "P-1", "property": "magnetic ground state among collinear orders", "method": {"name": "r²SCAN", "program": "dft", "known_error": "On compounds of Ce, Yb and the actinides in our tests, it told rightly whether a magnet has a net moment or is an antiferromagnet in 29 of 41, and gave moments to 30 of 43 that have no magnetic order."}, "notes": ["The moments are spins alone, and a site's is that within a sphere whose radius is about 0.4 of its atom's shortest bond.", "A label such as Cm1 counts that element's sites, in the structure's order.", "The values with spin–orbit coupling rest on a further run, with no atom moved and the spins started along c. All the others leave it out.", "Nearly all the compounds of Cm from which the hull is built are copies of like elements' compounds, so a missing competing phase is likelier than usual.", "The fillings of the 5f orbitals in these states weren't compared, so some of the difference between them may not be a coupling of the spins.", "The gap in r²SCAN is typically 20 to 30% too narrow, by our tests.", "With spin–orbit coupling a gap in r²SCAN is usually too narrow, so it needn't be nearer the real one than the gap without."], "caution": "Some of these results are doubtful; see the notes after them.", "structure": {"cell": {"a": 3.771, "b": 5.657, "c": 7.106, "alpha": 90.96, "beta": 102.9, "gamma": 90.96}, "sites": [["Au", "1a", 0, 0, 0], ["Cm", "1b", 0, 0, 0.5], ["Cm", "2i", 0.3918, 0.4733, 0.233], ["O", "2i", 0.1263, 0.7894, 0.7962], ["O", "2i", 0.1491, 0.2954, 0.8774], ["O", "2i", 0.4854, 0.7435, 0.4814]], "relaxed_in": "r²SCAN", "starting_structure": "a guess, made by putting other elements into another crystal's structure, with its cell estimated from like compounds, by learned potentials and a fit to DFT's volumes"}, "values": {"magnetic_order": "antiferromagnetic", "kind_of_order_is_decided_in_this_method": true, "net_moment_μB_per_formula_unit": 0.0, "site_moments_μB": {"Cm1": [6.42, -6.42], "Cm2": [6.3, -6.3]}, "with_spin_orbit": {"sizes_of_spin_moments_μB": {"Cm": {"from": 6.11, "to": 6.24}}}, "without_it_on_the_same_k_points": {"sizes_of_spin_moments_μB": {"Cm": {"from": 6.3, "to": 6.42}}}, "list_of_orders": [{"order": "the ground state's order (spins opposed in none of the Cm2–Cm2 pairs at 3.60 Å, all at 3.71 Å, all of the Cm1–Cm1 pairs at 3.77 Å, all of the Cm1–Cm2 pairs at 3.77 Å and none at 3.80 Å)", "energy_meV_per_magnetic_atom": -22}, {"order": "spins opposed in all of the Cm2–Cm2 pairs at 3.60 Å, none at 3.71 Å, none of the Cm1–Cm1 pairs at 3.77 Å, all of the Cm1–Cm2 pairs at 3.77 Å and all at 3.80 Å", "energy_meV_per_magnetic_atom": -22}, {"order": "spins opposed in all of the Cm2–Cm2 pairs at 3.60 Å, all at 3.71 Å, all of the Cm1–Cm1 pairs at 3.77 Å, all of the Cm1–Cm2 pairs at 3.77 Å and none at 3.80 Å", "energy_meV_per_magnetic_atom": -21}, {"order": "parallel spins", "energy_meV_per_magnetic_atom": 0}]}, "ground_state": {"method": "r²SCAN", "program": "dft", "energy_above_hull_meV_per_atom": 0}, "notes_on_the_results": {"notes": ["By their coarse meshes of k-points, the list's energies can be several meV off.", "Spins are parallel out to 3.60 Å, and opposed in all of the Cm2–Cm2 pairs at 3.71 Å and in all of the Cm1–Cm1 pairs at 3.77 Å. The spins form (1 0 −1) layers 1.2 Å apart, three up and three down.", "This is the lowest state found from 17 collinear starts. The list's distances and energies, per Cm, are from rougher runs with fewer k-points, on the structure relaxed from parallel spins. With the full k-points, and relaxed only where that promised a gain, this state lies 22 meV per Cm below parallel spins. Relaxing this order promised next to no gain, so its structure is the one to which the parallel start relaxed. The list leaves out further states, from −21 up."]}}